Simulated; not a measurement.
{"material": "Pm-3m HfIr₃(110) on P-3m1 Bi₄GeTe₇(0001)", "family": "metals on semiconductors and insulators", "design": {"substrate": "Bi4GeTe7", "film": "HfIr3", "fit": 1}, "method": "Our DFT code. r²SCAN+rVV10 with PAW at 480 eV and a dipole correction, on two stoichiometric slabs that meet at one interface, in vacuum. A metal's slab is about 12 Å thick, and another's about 18 to 22 Å, or less in the densest crystals. The learned potential PET-MAD, with D3, thins the strained film, relaxes each slab's far face, and searches the placings of a few stored endings. It moves a magnetic metal, and some other magnets, only as a whole, and those thin as a usual metal does. For up to three pairs of endings, DFT then relaxes up to 6 Å on each side of the interface, with the rest of the film rigid, and the same atoms of each slab alone. The values are those of the pair with the highest work of separation less the cost of its two cuts, which is the potential's less what the bare slabs gain in DFT. Band edges are the unstrained bulk crystals' in HSE06, plus spin–orbit shifts from r²SCAN in VASP where an element is as heavy as Cu (in a magnet, only with Se, Br, Te or I). They are lined up by the atoms' potentials in each slab's middle, and followed to the interface along any field there. Where a metal's carriers enter r²SCAN's own bands, they are read just behind the relaxed atoms. The crystals were relaxed once beforehand in VASP's r²SCAN+rVV10, and PET-MAD ranked their faces.", "check_against_measurements": {"summary": "The barriers were compared with published measurements on 249 pairs, whatever face was measured and with a pair's two barriers related by its measured gap, and were 0.45 eV off for electrons and 0.53 for holes (root mean square), with the largest misses on wide gaps. Their differences between two substrates under one metal beat predicting none, though for electrons only narrowly without the gaps of over 5 eV, but those between two metals on one substrate didn't: they were 0.44 eV off against 0.38, though 70% of those measured at 0.2 eV or more had the right sign. The works were compared with those of 62 pairs, mostly from liquid drops on ceramics or glass and then raised by 28% (the median by which the solid metals' calculated surface energies exceed their liquids' measured surface tensions), and were 0.76 J/m² too high on average, most of all on nitrides, SiC and diamond, and their differences were worse than predicting none (1.04 against 0.54 J/m²). The dipole is unchecked. Where two metals' barriers were calculated to differ by 0.65 eV or more, the measured difference was typically a third of that, so a ranking of metals is the calculation's, and may not hold in real contacts. The 25 electron barriers that were calculated at 0.6 eV or less, with 1.5 eV or more for holes, were 0.5 eV too low on average. About a fifth of the library was added after this comparison: most of its magnets, ordered alloys and semimetals, every crystal of over 24 atoms, and those with Pr, Nd or a noble gas. Eleven electron barriers with those metals, seven of them Cr's, were then 0.77 eV off, or 0.43 without Cr on BN, which was 2.2 eV too low. Three more were stopped unfinished.", "properties": {"electron barrier": {"bar": "missed, with an error in a change of substrate of 0.63 eV, against a bar of 0.40 and 1.31 for predicting no change", "least_change_taken_as_resolved": "0.65 eV"}, "hole barrier": {"bar": "missed, with an error in a change of substrate of 0.80 eV, against a bar of 0.40 and 1.71 for predicting no change", "least_change_taken_as_resolved": "0.8 eV"}}, "failed": {"a barrier's change between two metals on one substrate": "an error of 0.44 eV, against a bar of 0.40 and 0.38 for predicting no change", "work of separation": "an error in a change of 1.04 J/m², against a bar of 0.45 and 0.54 for predicting no change"}}, "known_limit": "Against measurements of liquid metals on crystals with a gap, this method's works of separation did worse than predicting no change. They are those of ideal, clean faces, and can be many times the measured ones, above all on diamond, SiC and nitrides.", "no_result": "The band edges of bulk Bi₄GeTe₇ couldn't be calculated, so no DFT was run on the interface. The electrons did not reach self-consistency.", "run_times": ["r²SCAN+rVV10 potentials and edges of a bulk crystal in our DFT code (12 atoms): 7 s on 16 vCPUs (AMD EPYC).", "HSE06 band edges of a bulk crystal in our DFT code (12 atoms): 29 s on 16 vCPUs (AMD EPYC).", "a step, with no result: 416 s on 16 vCPUs (AMD EPYC).", "structure search with the learned potential PET-MAD and D3 (140 atoms): 311 s on 16 vCPUs (AMD EPYC)."]}